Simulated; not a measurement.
{"formula": "K2MgP2S6", "space_group": "P2_1/c", "property": "Bader charges", "method": {"name": "r²SCAN+rVV10, with Bader's analysis of the density", "program": "our DFT code", "known_error": "In our tests on over 100 crystals, our DFT code's and VASP's mean charges of an element differed by 0.01 e in the median, and by about 0.3 e at most, in perchlorates, where our DFT code's match a calculation with all the electrons."}, "notes": ["A Bader charge is not an oxidation state: in a salt it's usually smaller, and in an alloy it also counts how the atoms share the space.", "Our own script averages the atoms' charges, and gives any maximum of the density on a bond between two like atoms of a non-metal or metalloid to those atoms.", "The remaining notes are on the crystal's structure and ground state.", "The gap in r²SCAN+rVV10 is typically 20 to 30% too narrow, by our tests."], "values": {"mean_charges_e": {"K": 0.86, "Mg": 1.7, "P": 1.37, "S": -1.02}, "mean_basin_volumes_Å3": {"K": 21.9, "Mg": 5.9, "P": 10.8, "S": 32.6}}, "structure": {"cell": {"a": 6.171, "b": 12.115, "c": 8.479, "beta": 122.6}, "sites": [["K", "4e", 0.3173, 0.188, 0.534], ["Mg", "2a", 0, 0, 0], ["P", "4e", 0.3476, 0.5348, 0.3625], ["S", "4e", 0.0702, 0.0823, 0.7458], ["S", "4e", 0.2099, 0.668, 0.4259], ["S", "4e", 0.4612, 0.064, 0.2654]], "relaxed_in": "r²SCAN+rVV10", "starting_structure": "a guess, made by putting other elements into another crystal's structure, and relaxing or resizing it with learned potentials"}, "ground_state": {"method": "r²SCAN+rVV10", "program": "our DFT code", "energy_above_hull_meV_per_atom": 0, "magnetic_order": "none"}, "run_times": {"this_property": ["Our DFT code, r²SCAN+rVV10 single point with Bader charges (22 atoms, 90 k-points): 13 s on 16 vCPUs (AMD EPYC)."]}}